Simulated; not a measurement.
{"formula": "Na3Sr(BO3)2", "space_group": "P-3m1", "property": "band gap", "method": {"name": "HSE06, without phonons or spin–orbit coupling", "program": "dft", "known_error": "In our tests HSE06 and r²SCAN disagreed on which magnets are half-metals, as on Co₂MnSi and Co₂FeSi, and we have no test of one spin's gap against measurement."}, "notes": ["HSE06 exaggerates a metal's splitting of the spins, and can make a half-metal of one that really has no such gap, or no moments.", "The calculation keeps the crystal's symmetry, so it could miss a gap that needs orbitals or charges to order, or atoms to pair.", "The remaining notes are on the crystal's structure and ground state.", "r²SCAN can give a metal moments that are too large, or that the real one lacks, and can choose the wrong order."], "caution": "The crystal's structure or ground state is in some doubt; see the notes after the results.", "values": {"band_gap_eV": 0.0, "gap_of_one_spin_eV": 4.76, "sizes_of_the_largest_moments_within_atomic_spheres_μB": {"O": 0.12}}, "structure": {"cell": {"a": 5.394, "c": 6.571}, "sites": [["Na", "1a", 0, 0, 0], ["Na", "2d", "1/3", "2/3", 0.1756], ["Sr", "1b", 0, 0, 0.5], ["B", "2d", "1/3", "2/3", 0.7606], ["O", "6i", 0.1873, 0.8127, 0.7655]], "relaxed_in": "r²SCAN", "starting_structure": "a guess, made by putting other elements into a known structure and scaling its cell"}, "ground_state": {"method": "r²SCAN", "program": "dft", "energy_above_hull_meV_per_atom": 112, "band_gap_eV": 0.0, "magnetic_order": "ferromagnetic", "kind_of_order_is_decided_in_this_method": false}, "notes_on_the_results": {"notes": ["It is a half-metal in HSE06: the majority spin has a gap of 4.76 eV, with the Fermi level about 1.0 eV above the gap's lower edge.", "In r²SCAN it is a half-metal too.", "The remaining notes are on the crystal's structure and ground state.", "The crystal's relaxation moved far from the starting structure.", "The magnetic order is undecided, since a rougher run with opposed spins, which are slight within the atomic spheres, ended near or below parallel spins and wasn't followed up.", "The ground state's Fermi level lies about 0.5 eV below a gap of about 2.8 eV, with 1 hole between them for every 12 atoms. The crystal's carriers and moments are those of holes in its anions' p bands. A functional without exact exchange spreads such holes too far, and so can a hybrid on the same symmetric structure. A real crystal would probably trap them, on single anions or in bonds between two, and not be a magnetic metal."]}, "run_times": {"this_property": ["HSE06 single point with band energies (12 atoms, 100 k-points, bands at 6 k-points, spin-polarised): 39 s on 16 vCPUs (Intel Xeon)."]}}